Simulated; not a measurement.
{"series": "Single impacts of Ar at 25 eV on β-Si₃N₄(0001), along the normal, aimed at a point 0.1 Å from the highest atom of the first element in the host's formula", "what_changes": "the surface's ending or coverage, and with it the atoms at the aim", "about": "These values are gathered from the members' own records, and the series may have further members that aren't given here. A pair of members is compared in the methods that have both. The methods disagree on it if two put it in opposite orders, each by more than any stated margin, and it's otherwise too close to tell if one is within that margin. Signs are counted likewise. A percentage is null where the mean size is within the margin. Agreement between methods doesn't show that they're right.", "quantities": [{"quantity": "the share of its energy that the projectile takes away, in %", "methods_and_checks": ["Each value is from one trajectory of a neutral atom into a slab at rest, by Born–Oppenheimer dynamics in VASP in the functional that is named. It hasn't been checked against measurements. The periodic cells are small, which can change what leaves and the damage. Such cells were tested against much larger ones with Ar, on a learned potential. Where either cell lost an atom off its top, both lost as many in about 70%. The counts of broken bonds differed by 28% of their mean. Bonds are judged by distance."], "members": [{"member": "a rearranged form of bare β-Si₃N₄(0001)", "note": "In r²SCAN: The Ar is reflected, and keeps 2.31 eV (9.2% of its energy). Nothing else leaves within 208 fs. No bond is left broken or new.", "r²SCAN": 9.2}, {"member": "β-Si₃N₄(0001) with 6.0 F and 6.0 NH per nm²", "note": "In r²SCAN: The Ar is reflected, and keeps 2.81 eV (11.2% of its energy). Nothing else leaves within 269 fs. No bond is left broken or new.", "r²SCAN": 11.2}, {"member": "β-Si₃N₄(0001) with 6.0 NH₂ and 6.0 NH per nm²", "note": "In r²SCAN: The Ar is reflected, and keeps 3.50 eV (14.0% of its energy). Nothing else leaves within 226 fs. Once relaxed, atoms of the slab that have moved by over 1 Å: 8 H (the deepest began 0.8 Å beneath the host's top), of which 5 took a like atom's place (4 with no change of bonds, as when a group turns). The furthest move is 3.91 Å. Bonds between its remaining atoms that are broken: 2 N–H. New ones: 2 N–H (1.03 to 1.04 Å).", "r²SCAN": 14.0}, {"member": "β-Si₃N₄(0001) with 6.0 OH and 6.0 NH per nm²", "note": "In r²SCAN: The Ar is reflected, and keeps 4.60 eV (18.4% of its energy). Nothing else leaves within 204 fs. No bond is left broken or new. Its own record lists a doubt.", "r²SCAN": 18.4}, {"member": "β-Si₃N₄(0001) with 6.0 Si–H and 6.0 NH per nm²", "note": "In r²SCAN: The Ar is reflected, and keeps 2.83 eV (11.3% of its energy). Nothing else leaves within 215 fs. No bond is left broken or new.", "r²SCAN": 11.3}, {"member": "β-Si₃N₄(0001) with 6.0 NH₂ and 6.0 NH per nm², after adding 2.7 HCl per nm²", "note": "In r²SCAN: The Ar is reflected, and keeps 1.81 eV (7.2% of its energy). Nothing else leaves within 377 fs. No bond is left broken or new. Its own record lists a doubt.", "r²SCAN": 7.2}, {"member": "β-Si₃N₄(0001) with 6.0 NH₂ and 6.0 NH per nm², after 4.0 exchanges per nm² of NH₂ for Cl", "note": "In r²SCAN: The Ar is reflected, and keeps 4.73 eV (18.9% of its energy). Nothing else leaves within 254 fs. No bond is left broken or new. Its own record lists a doubt.", "r²SCAN": 18.9}, {"member": "β-Si₃N₄(0001) with 6.0 NH₂ and 6.0 NH per nm², after 4.0 exchanges per nm² of NH₂ for F", "note": "In r²SCAN: The Ar is reflected, and keeps 4.14 eV (16.6% of its energy). Nothing else leaves within 277 fs. No bond is left broken or new. Its own record lists a doubt.", "r²SCAN": 16.6}, {"member": "β-Si₃N₄(0001) with 6.0 NH₂ and 6.0 NH per nm², after adding 5.3 HCl per nm²", "note": "In r²SCAN: The Ar is reflected, and keeps 3.71 eV (14.8% of its energy). Knocked clear, but too slow to get away: NH₄ (loose before the impact). Once relaxed, atoms of the slab that have moved by over 1 Å: 3 Cl, 1 N and 7 H (the deepest began 0.5 Å above the host's top), of which 3 took a like atom's place (2 with no change of bonds, as when a group turns). The furthest move is 5.01 Å. Bonds between its remaining atoms that are broken: none. New ones: none. Its own record lists a doubt.", "r²SCAN": 14.8}, {"member": "β-Si₃N₄(0001) with 6.0 NH₂ and 6.0 NH per nm², after 6.0 exchanges per nm² of NH₂ for Cl", "note": "In r²SCAN: The Ar is reflected, and keeps 2.32 eV (9.3% of its energy). Nothing else leaves within 442 fs. No bond is left broken or new.", "r²SCAN": 9.3}]}, {"quantity": "the projectile's greatest depth beneath the top layer of Si atoms, in Å", "methods_and_checks": ["Each value is from one trajectory of a neutral atom into a slab at rest, by Born–Oppenheimer dynamics in VASP in the functional that is named. It hasn't been checked against measurements. That layer's height is the one above which the slab at rest has about one such atom per 30 Å²."], "members": [{"member": "a rearranged form of bare β-Si₃N₄(0001)", "note": "Its highest Si, which is bonded to 4 N, lies 0.1 Å above that layer, and its highest atom of any kind 0.7 Å.", "r²SCAN": -1.25}, {"member": "β-Si₃N₄(0001) with 6.0 F and 6.0 NH per nm²", "note": "Its highest Si, which is bonded to 3 N and 1 F, lies 0.0 Å above that layer, and its highest atom of any kind 1.3 Å.", "r²SCAN": -1.36}, {"member": "β-Si₃N₄(0001) with 6.0 NH₂ and 6.0 NH per nm²", "note": "Its highest Si, which is bonded to 4 N, lies 0.0 Å above that layer, and its highest atom of any kind 2.3 Å.", "r²SCAN": -1.29}, {"member": "β-Si₃N₄(0001) with 6.0 OH and 6.0 NH per nm²", "note": "Its highest Si, which is bonded to 3 N and 1 O, lies 0.0 Å above that layer, and its highest atom of any kind 1.3 Å. Its own record lists a doubt.", "r²SCAN": -1.34}, {"member": "β-Si₃N₄(0001) with 6.0 Si–H and 6.0 NH per nm²", "note": "Its highest Si, which is bonded to 3 N and 1 H, lies 0.0 Å above that layer, and its highest atom of any kind 1.2 Å.", "r²SCAN": -1.14}, {"member": "β-Si₃N₄(0001) with 6.0 NH₂ and 6.0 NH per nm², after adding 2.7 HCl per nm²", "note": "Its highest Si, which is bonded to 4 N, lies 0.0 Å above that layer, and its highest atom of any kind 5.8 Å. Its own record lists a doubt.", "r²SCAN": -0.83}, {"member": "β-Si₃N₄(0001) with 6.0 NH₂ and 6.0 NH per nm², after 4.0 exchanges per nm² of NH₂ for Cl", "note": "Its highest Si, which is bonded to 4 N, lies 0.0 Å above that layer, and its highest atom of any kind 2.3 Å. Its own record lists a doubt.", "r²SCAN": -1.31}, {"member": "β-Si₃N₄(0001) with 6.0 NH₂ and 6.0 NH per nm², after 4.0 exchanges per nm² of NH₂ for F", "note": "Its highest Si, which is bonded to 4 N, lies 0.1 Å above that layer, and its highest atom of any kind 2.3 Å. Its own record lists a doubt.", "r²SCAN": -1.33}, {"member": "β-Si₃N₄(0001) with 6.0 NH₂ and 6.0 NH per nm², after adding 5.3 HCl per nm²", "note": "Its highest Si, which is bonded to 4 N, lies 0.1 Å above that layer, and its highest atom of any kind 5.7 Å. Its own record lists a doubt.", "r²SCAN": -1.83}, {"member": "β-Si₃N₄(0001) with 6.0 NH₂ and 6.0 NH per nm², after 6.0 exchanges per nm² of NH₂ for Cl", "note": "Its highest Si, which is bonded to 1 Cl and 3 N, lies 0.0 Å above that layer, and its highest atom of any kind 1.8 Å.", "r²SCAN": -1.72}]}, {"quantity": "the greatest kinetic energy of any of the slab's atoms, in eV", "methods_and_checks": ["Each value is from one trajectory of a neutral atom into a slab at rest, by Born–Oppenheimer dynamics in VASP in the functional that is named. It hasn't been checked against measurements."], "members": [{"member": "a rearranged form of bare β-Si₃N₄(0001)", "r²SCAN": 8.73}, {"member": "β-Si₃N₄(0001) with 6.0 F and 6.0 NH per nm²", "r²SCAN": 9.37}, {"member": "β-Si₃N₄(0001) with 6.0 NH₂ and 6.0 NH per nm²", "r²SCAN": 4.52}, {"member": "β-Si₃N₄(0001) with 6.0 OH and 6.0 NH per nm²", "note": "Its own record lists a doubt.", "r²SCAN": 7.26}, {"member": "β-Si₃N₄(0001) with 6.0 Si–H and 6.0 NH per nm²", "r²SCAN": 7.58}, {"member": "β-Si₃N₄(0001) with 6.0 NH₂ and 6.0 NH per nm², after adding 2.7 HCl per nm²", "note": "Its own record lists a doubt.", "r²SCAN": 5.32}, {"member": "β-Si₃N₄(0001) with 6.0 NH₂ and 6.0 NH per nm², after 4.0 exchanges per nm² of NH₂ for Cl", "note": "Its own record lists a doubt.", "r²SCAN": 6.07}, {"member": "β-Si₃N₄(0001) with 6.0 NH₂ and 6.0 NH per nm², after 4.0 exchanges per nm² of NH₂ for F", "note": "Its own record lists a doubt.", "r²SCAN": 5.7}, {"member": "β-Si₃N₄(0001) with 6.0 NH₂ and 6.0 NH per nm², after adding 5.3 HCl per nm²", "note": "Its own record lists a doubt.", "r²SCAN": 10.29}, {"member": "β-Si₃N₄(0001) with 6.0 NH₂ and 6.0 NH per nm², after 6.0 exchanges per nm² of NH₂ for Cl", "r²SCAN": 11.01}]}, {"quantity": "the potential energy at the step with the greatest force on the projectile, in eV", "methods_and_checks": ["Single points in VASP on structures from one r²SCAN trajectory for each member, counted from the slab at rest and the projectile far away. All the methods share those structures, and what an impact leaves is partly chance, so their agreement doesn't make a jump between members a trend. No such energy has been checked against a measurement."], "members": [{"member": "a rearranged form of bare β-Si₃N₄(0001)", "r²SCAN": 14.46, "r²SCAN+rVV10": 14.31, "PBEsol": 13.96, "RPBE": 15.19}, {"member": "β-Si₃N₄(0001) with 6.0 F and 6.0 NH per nm²", "r²SCAN": 6.78, "r²SCAN+rVV10": 6.65, "PBEsol": 6.4, "RPBE": 7.22}, {"member": "β-Si₃N₄(0001) with 6.0 NH₂ and 6.0 NH per nm²", "r²SCAN": 15.08, "r²SCAN+rVV10": 14.84, "PBEsol": 14.01, "RPBE": 15.76}, {"member": "β-Si₃N₄(0001) with 6.0 OH and 6.0 NH per nm²", "note": "Its own record lists a doubt.", "r²SCAN": 6.16, "r²SCAN+rVV10": 6.02, "PBEsol": 5.75, "RPBE": 6.52}, {"member": "β-Si₃N₄(0001) with 6.0 Si–H and 6.0 NH per nm²", "r²SCAN": 14.63, "r²SCAN+rVV10": 14.47, "PBEsol": 13.95, "RPBE": 15.25}, {"member": "β-Si₃N₄(0001) with 6.0 NH₂ and 6.0 NH per nm², after adding 2.7 HCl per nm²", "note": "Its own record lists a doubt.", "r²SCAN": 8.19, "r²SCAN+rVV10": 8.01, "PBEsol": 7.72, "RPBE": 8.78}, {"member": "β-Si₃N₄(0001) with 6.0 NH₂ and 6.0 NH per nm², after 4.0 exchanges per nm² of NH₂ for Cl", "note": "Its own record lists a doubt.", "r²SCAN": 6.33, "r²SCAN+rVV10": 6.19, "PBEsol": 5.87, "RPBE": 6.69}, {"member": "β-Si₃N₄(0001) with 6.0 NH₂ and 6.0 NH per nm², after 4.0 exchanges per nm² of NH₂ for F", "note": "Its own record lists a doubt.", "r²SCAN": 14.95, "r²SCAN+rVV10": 14.71, "PBEsol": 13.92, "RPBE": 15.68}, {"member": "β-Si₃N₄(0001) with 6.0 NH₂ and 6.0 NH per nm², after adding 5.3 HCl per nm²", "note": "Its own record lists a doubt.", "r²SCAN": 5.97, "r²SCAN+rVV10": 5.88, "PBEsol": 5.57, "RPBE": 6.25}, {"member": "β-Si₃N₄(0001) with 6.0 NH₂ and 6.0 NH per nm², after 6.0 exchanges per nm² of NH₂ for Cl", "r²SCAN": 9.21, "r²SCAN+rVV10": 9.08, "PBEsol": 8.57, "RPBE": 9.36}], "agreement": {"margin": 0.2, "all methods": {"on_each_member's_sign": {"agree": 10, "disagree": 0}, "on_each_pair's_order": {"agree": 37, "disagree": 0, "too_close_to_tell": 8}}, "r²SCAN+rVV10 against r²SCAN": {"on_each_member's_sign": {"agree": 10, "disagree": 0}, "on_each_pair's_order": {"agree": 41, "disagree": 0, "too_close_to_tell": 4}, "mean_difference": -0.16, "mean_absolute_difference_as_percent_of_the_mean_size": 1.6, "mean_absolute_difference_in_changes_between_members_as_percent_of_their_mean_size": 1.2}, "PBEsol against r²SCAN": {"on_each_member's_sign": {"agree": 10, "disagree": 0}, "on_each_pair's_order": {"agree": 37, "disagree": 0, "too_close_to_tell": 8}, "mean_difference": -0.604, "mean_absolute_difference_as_percent_of_the_mean_size": 5.9, "mean_absolute_difference_in_changes_between_members_as_percent_of_their_mean_size": 6.0}, "RPBE against r²SCAN": {"on_each_member's_sign": {"agree": 10, "disagree": 0}, "on_each_pair's_order": {"agree": 41, "disagree": 0, "too_close_to_tell": 4}, "mean_difference": 0.494, "mean_absolute_difference_as_percent_of_the_mean_size": 4.9, "mean_absolute_difference_in_changes_between_members_as_percent_of_their_mean_size": 5.2}}}]}